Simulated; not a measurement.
{"series": "Adsorption of butyl compounds, BuX, on TiN(111), with a full layer of O in the places of the next N", "what_changes": "the head group X", "about": "These values are gathered from the members' own records, and the series may have further members that aren't given here. A pair of members is compared in the methods that have both. The methods disagree on it if two put it in opposite orders, each by more than any stated margin, and it's otherwise too close to tell if one is within that margin. Signs are counted likewise. A percentage is null where the mean size is within the margin. Agreement between methods doesn't show that they're right.", "quantities": [{"quantity": "adsorption energy, in eV", "methods_and_checks": ["Plane-wave PAW DFT, with one adsorbate in a periodic slab's cell. A learned potential proposed the poses, r²SCAN+rVV10 relaxed the best, and the other functionals took its lowest structure, which they relaxed again on metals and left as it was elsewhere, so another form may be lower in them. Each value is for the lowest structure found in which the adsorbate stays whole, counted from the clean slab and the free adsorbate, and is negative for binding. A member that reacted in every start, or in effect in its lowest structure, is missing. Reactions weren't searched for and no barrier was calculated, so a member with no remark on a lower product may be only metastable too. Members can also differ in their cell, as each one's coverage shows, and unlike surfaces in their slab's thickness and in how fully they're ended."], "members": [{"member": "BuNH2", "note": "1.1 per nm²; N bonded to the surface's Ti at 2.13 Å, with 3 Ti–N bonds of the slab opened; its class is unchecked against measurements", "r²SCAN+rVV10": -1.13, "rev-vdW-DF2": -1.02, "vdW-DF2": -1.58}, {"member": "BuOH", "note": "1.1 per nm²; O bonded to the surface's Ti at 2.05 Å, with 3 Ti–N bonds of the slab opened; its class is unchecked against measurements", "r²SCAN+rVV10": -0.74, "rev-vdW-DF2": -0.62, "vdW-DF2": -1.24}, {"member": "BuSH", "note": "1.1 per nm²; S bonded to the surface's Ti at 2.68 Å; its class is unchecked against measurements; its own record has a doubt", "r²SCAN+rVV10": -0.62, "rev-vdW-DF2": -0.54, "vdW-DF2": -1.12}, {"member": "BuPO3H2", "note": "0.7 per nm²; O bonded to the surface's Ti at 1.91 Å, hydrogen-bonded, with 3 Ti–N bonds of the slab opened; the search also met a lower product of a reaction, at -2.11 eV in r²SCAN+rVV10; its class is unchecked against measurements", "r²SCAN+rVV10": -2.05, "rev-vdW-DF2": -1.86, "vdW-DF2": -2.36}], "agreement": {"margin": 0.05, "all methods": {"on_each_member's_sign": {"agree": 4, "disagree": 0}, "on_each_pair's_order": {"agree": 6, "disagree": 0}}, "rev-vdW-DF2 against r²SCAN+rVV10": {"on_each_member's_sign": {"agree": 4, "disagree": 0}, "on_each_pair's_order": {"agree": 6, "disagree": 0}, "mean_difference": 0.125, "mean_absolute_difference_as_percent_of_the_mean_size": 11.0, "mean_absolute_difference_in_changes_between_members_as_percent_of_their_mean_size": 7.3}, "vdW-DF2 against r²SCAN+rVV10": {"on_each_member's_sign": {"agree": 4, "disagree": 0}, "on_each_pair's_order": {"agree": 6, "disagree": 0}, "mean_difference": -0.44, "mean_absolute_difference_as_percent_of_the_mean_size": 38.8, "mean_absolute_difference_in_changes_between_members_as_percent_of_their_mean_size": 13.2}}}]}